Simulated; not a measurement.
{"material": "Im-3m Nb(110) on P6₃/mmc MoSe₂(0001)", "family": "metals on semiconductors and insulators", "design": {"substrate": "MoSe2", "film": "Nb", "fit": 1}, "method": "One abrupt interface between two stoichiometric slabs in vacuum, at 0 K, with the film strained to the substrate. Indices are on the axes of each space group's standard setting. Each crystal was relaxed beforehand in r²SCAN+rVV10 in VASP. The learned potential PET-MAD ranked its faces and endings, and with D3 chose the arrangement, and but for magnetic metals and some other magnets set the film's thinning and inner displacements and each slab's far face, which DFT holds as they are. r²SCAN+rVV10 in our DFT code (PAW, 480 eV, dipole correction) relaxed up to 6 Å on each side of the interface, and the same atoms of each slab alone, for up to three pairs of endings. The values are those of the pair with the highest work of separation less the cost of its two cuts, which is the potential's less what the bare slabs gain in DFT. Band edges are those of the unstrained bulk crystals in HSE06, plus any spin–orbit shift from r²SCAN in VASP, lined up by the atoms' potentials in each slab's middle, and followed to the interface along any field there.", "check_against_measurements": {"summary": "The barriers were compared with published measurements on 249 pairs, whatever face was measured and with a pair's two barriers related by its measured gap, and were 0.45 eV off for electrons and 0.53 for holes (root mean square), with the largest misses on wide gaps. Their differences between two substrates under one metal beat predicting none, though for electrons only narrowly without the gaps of over 5 eV, but those between two metals on one substrate didn't: they were 0.44 eV off against 0.38, though 70% of those measured at 0.2 eV or more had the right sign. The works were compared with those of 62 pairs, mostly from liquid drops on ceramics or glass and then raised by 28% (the median by which the solid metals' calculated surface energies exceed their liquids' measured surface tensions), and were 0.76 J/m² too high on average, most of all on nitrides, SiC and diamond, and their differences were worse than predicting none (1.04 against 0.54 J/m²). The dipole is unchecked. Where two metals' barriers were calculated to differ by 0.65 eV or more, the measured difference was typically a third of that, so a ranking of metals is the calculation's, and may not hold in real contacts. The 25 electron barriers that were calculated at 0.6 eV or less, with 1.5 eV or more for holes, were 0.5 eV too low on average. About a fifth of the library was added after this comparison: most of its magnets, ordered alloys and semimetals, every crystal of over 24 atoms, and those with Pr, Nd or a noble gas. Eleven electron barriers with those metals, seven of them Cr's, were then 0.77 eV off, or 0.43 without Cr on BN, which was 2.2 eV too low. Three more were stopped unfinished.", "properties": {"electron barrier": {"bar": "missed, with an error in a change of substrate of 0.63 eV, against a bar of 0.40 and 1.31 for predicting no change", "least_change_taken_as_resolved": "0.65 eV"}, "hole barrier": {"bar": "missed, with an error in a change of substrate of 0.80 eV, against a bar of 0.40 and 1.71 for predicting no change", "least_change_taken_as_resolved": "0.8 eV"}}, "failed": {"a barrier's change between two metals on one substrate": "an error of 0.44 eV, against a bar of 0.40 and 0.38 for predicting no change", "work of separation": "an error in a change of 1.04 J/m², against a bar of 0.45 and 0.54 for predicting no change"}}, "known_limit": "Against measurements of liquid metals on crystals with a gap, this method's works of separation did worse than predicting no change. They are those of ideal, clean faces, and can be many times the measured ones, above all on diamond, SiC and nitrides.", "warnings": ["Nothing tests how far the two crystals would react in time, or whether this interface could be grown. Other faces, endings or oxygen contents can give very different values."], "substrate": {"formula": "MoSe2", "space_group": "P6_3/mmc", "lattice_lengths_A": [3.31, 3.31, 13.126], "face": "(0001)", "cells_in_the_ending": 1, "outer_planes_before_relaxing": "Se, Mo at 1.7 Å", "on_the_relaxed_bare_face": "each element's outermost atom lies at a depth of 0.0 Å for Se and 1.7 Å for Mo", "hse06_gap_eV": 1.4, "r2scan_rvv10_gap_without_spin_orbit_coupling_eV": 1.0, "spin_orbit_coupling_included": true, "bare_ionisation_energy_eV": 5.4, "bare_electron_affinity_eV": 4.0}, "film": {"formula": "Nb", "space_group": "Im-3m", "lattice_lengths_A": [3.294, 3.294, 3.294], "face": "(110)", "cells_in_the_ending": 1, "outer_planes_before_relaxing": "Nb, Nb at 2.3 Å", "note": "The lattice lengths are the unstrained crystal's, and the bare levels the strained film's.", "bare_work_function_eV": 4.64}, "fit": "6 cells of Nb(110) on 5 of MoSe₂(0001), with [1-1-1] along [1-100], in 47.4 Å² and 90 atoms; the film is strained by +2.5% and +0.5% in the plane and −2.3% along its normal", "values": {"electron_barrier_eV": 0.58, "hole_barrier_eV": 0.83, "work_of_separation_J_per_m2": 1.53, "shortest_distance_across_A": 2.6, "interface_dipole_eV": 0.06}, "standard_errors": {}, "definitions": {"electron_barrier_eV": "The substrate's conduction edge less the Fermi level.", "hole_barrier_eV": "The Fermi level less the substrate's valence edge.", "work_of_separation_J_per_m2": "The energy to part the interface into two relaxed slabs, with the film still strained.", "shortest_distance_across_A": "The shortest distance between an atom of the substrate and one of the film.", "interface_dipole_eV": "How far joining raises the film's levels against the substrate's, from where a common vacuum level puts them."}, "search": ["the learned potential PET-MAD, with D3's dispersion, relaxed 32 placings, and has a work of separation of 1.73 J/m² for this one", "MoSe₂ ends, before relaxing and in one cell of its face, in Se, Mo at 1.7 Å"], "other_endings": [], "bonding": "shortest distance across 2.60 Å (Nb–Se, the film's atom first); contacts within 1.17 times their covalent radii and 0.7 Å of both atoms' shortest: Nb–Se 23.2 per nm² at 2.60–3.26 Å", "structure": {"cell_A": [[0.0, 5.733, 0.0], [-8.275, -2.867, 0.0], [0.0, 0.0, 48.0]], "symbols": "Se Mo Se Se Mo Se Se Mo Se Se Mo Se Se Mo Se Se Mo Se Se Mo Se Se Mo Se Se Mo Se Se Mo Se Se Mo Se Se Mo Se Se Mo Se Se Mo Se Se Mo Se Se Mo Se Se Mo Se Se Mo Se Se Mo Se Se Mo Se Nb Nb Nb Nb Nb Nb Nb Nb Nb Nb Nb Nb Nb Nb Nb Nb Nb Nb Nb Nb Nb Nb Nb Nb Nb Nb Nb Nb Nb Nb", "substrate_atoms": 60, "positions_from_the_learned_potential_A": [[-4.96, 0.96, 6.82], [-6.62, 1.91, 8.48], [-4.96, 0.95, 10.13], [-6.62, 1.91, 13.41], [-4.96, 0.96, 15.07], [-6.62, 1.91, 16.73], [-4.96, 0.96, 19.97], [-6.62, 1.91, 21.63], [-4.96, 0.96, 23.29], [-6.58, 1.94, 26.48], [-4.94, 0.96, 28.15], [-6.63, 1.91, 29.78], [-1.65, 0.96, 6.82], [-3.31, 1.91, 8.48], [-1.65, 0.95, 10.13], [-3.31, 1.91, 13.41], [-1.66, 0.96, 15.07], [-3.31, 1.91, 16.73], [-1.66, 0.96, 19.97], [-3.31, 1.91, 21.63], [-1.66, 0.96, 23.29], [-3.33, 1.93, 26.5], [-1.67, 0.96, 28.11], [-3.27, 1.9, 29.95], [-3.31, 3.82, 6.82], [-4.96, -0.96, 8.48], [-3.31, 3.82, 10.13], [-4.96, -0.96, 13.41], [-3.31, 3.82, 15.07], [-4.96, -0.96, 16.73], [-3.31, 3.82, 19.97], [-4.96, -0.96, 21.63], [-3.31, 3.82, 23.29], [-4.96, -0.94, 26.52], [-3.32, 3.82, 28.15], [-4.95, -0.95, 30.0], [-6.62, -1.91, 6.82], [-8.27, -0.96, 8.48], [-6.62, -1.91, 10.13], [0.0, 1.91, 13.41], [-6.62, -1.91, 15.07], [0.0, 1.91, 16.73], [-6.62, -1.91, 19.97], [0.0, 1.91, 21.63], [-6.62, -1.91, 23.29], [-8.26, -0.98, 26.47], [-6.6, -1.89, 28.14], [-0.02, 1.96, 29.8], [-8.27, 0.96, 6.82], [-1.65, 4.78, 8.48], [-8.27, 0.95, 10.13], [-1.66, 4.78, 13.41], [0.0, 3.82, 15.07], [-1.66, 4.78, 16.73], [0.0, 3.82, 19.97], [-1.66, 4.78, 21.63], [0.0, 3.82, 23.29], [-1.68, 4.78, 26.47], [-8.26, 0.97, 28.08], [-1.63, 4.78, 29.76], [-4.06, 0.34, 41.18], [-2.67, 1.3, 39.0], [-4.05, 0.34, 36.69], [-2.67, 1.3, 34.41], [-4.03, 0.39, 32.14], [-4.06, 3.2, 41.18], [-2.67, 4.16, 39.0], [-4.05, 3.21, 36.69], [-2.69, 4.17, 34.43], [-4.03, 3.26, 32.18], [-1.3, 2.25, 41.18], [-8.19, 0.34, 39.0], [-1.29, 2.25, 36.69], [-8.2, 0.32, 34.42], [-1.28, 2.25, 32.14], [-6.82, -1.57, 41.18], [-5.43, -0.62, 39.0], [-6.81, -1.57, 36.69], [-5.44, -0.61, 34.37], [-6.8, -1.58, 32.01], [-1.3, 5.11, 41.18], [-8.19, -2.53, 39.0], [-1.29, 5.12, 36.69], [-8.15, -2.5, 34.43], [-1.32, 5.1, 32.28], [-6.82, 1.29, 41.18], [-5.43, 2.25, 39.0], [-6.81, 1.3, 36.69], [-5.41, 2.27, 34.41], [-6.78, 1.32, 32.27]], "relaxed_positions_A": [[-4.96, 0.96, 6.82], [-6.62, 1.91, 8.48], [-4.96, 0.95, 10.13], [-6.62, 1.91, 13.41], [-4.96, 0.96, 15.07], [-6.62, 1.91, 16.73], [-4.96, 0.96, 19.97], [-6.62, 1.91, 21.63], [-4.96, 0.96, 23.29], [-6.59, 1.93, 26.48], [-4.97, 0.95, 28.15], [-6.66, 1.88, 29.78], [-1.65, 0.96, 6.82], [-3.31, 1.91, 8.48], [-1.65, 0.95, 10.13], [-3.31, 1.91, 13.41], [-1.66, 0.96, 15.07], [-3.31, 1.91, 16.73], [-1.66, 0.96, 19.97], [-3.31, 1.91, 21.63], [-1.66, 0.96, 23.29], [-3.34, 1.91, 26.49], [-1.67, 0.96, 28.1], [-3.29, 1.9, 29.93], [-3.31, 3.82, 6.82], [-4.96, -0.96, 8.48], [-3.31, 3.82, 10.13], [-4.96, -0.96, 13.41], [-3.31, 3.82, 15.07], [-4.96, -0.96, 16.73], [-3.31, 3.82, 19.97], [-4.96, -0.96, 21.63], [-3.31, 3.82, 23.29], [-4.97, -0.96, 26.52], [-3.3, 3.82, 28.14], [-4.93, -0.97, 29.98], [-6.62, -1.91, 6.82], [-8.27, -0.96, 8.48], [-6.62, -1.91, 10.13], [0.0, 1.91, 13.41], [-6.62, -1.91, 15.07], [0.0, 1.91, 16.73], [-6.62, -1.91, 19.97], [0.0, 1.91, 21.63], [-6.62, -1.91, 23.29], [-8.26, -0.99, 26.46], [-6.63, -1.92, 28.17], [-0.04, 1.95, 29.82], [-8.27, 0.96, 6.82], [-1.65, 4.78, 8.48], [-8.27, 0.95, 10.13], [-1.66, 4.78, 13.41], [0.0, 3.82, 15.07], [-1.66, 4.78, 16.73], [0.0, 3.82, 19.97], [-1.66, 4.78, 21.63], [0.0, 3.82, 23.29], [-1.68, 4.78, 26.45], [-8.27, 0.95, 28.07], [-1.62, 4.78, 29.75], [-4.05, 0.35, 41.19], [-2.67, 1.31, 39.01], [-4.04, 0.35, 36.71], [-2.66, 1.31, 34.49], [-4.02, 0.38, 32.18], [-4.05, 3.22, 41.19], [-2.67, 4.18, 39.01], [-4.04, 3.22, 36.71], [-2.67, 4.18, 34.5], [-4.01, 3.24, 32.25], [-1.29, 2.26, 41.19], [-8.18, 0.35, 39.01], [-1.28, 2.27, 36.71], [-8.19, 0.34, 34.49], [-1.25, 2.27, 32.23], [-6.81, -1.56, 41.19], [-5.43, -0.6, 39.01], [-6.8, -1.56, 36.71], [-5.43, -0.6, 34.45], [-6.8, -1.56, 32.09], [-1.29, 5.13, 41.19], [-8.18, -2.51, 39.01], [-1.28, 5.13, 36.71], [-8.15, -2.49, 34.5], [-1.29, 5.12, 32.31], [-6.81, 1.31, 41.19], [-5.43, 2.27, 39.01], [-6.8, 1.31, 36.71], [-5.4, 2.29, 34.48], [-6.77, 1.34, 32.32]], "largest_force_eV_per_A": 0.038}, "run_times": ["structure search with the learned potential PET-MAD and D3 (90 atoms): 107 s on 16 vCPUs (AMD EPYC).", "r²SCAN+rVV10 potentials and edges of a bulk crystal in our DFT code (6 atoms): 5 s on 16 vCPUs (AMD EPYC).", "HSE06 band edges of a bulk crystal in our DFT code (6 atoms): 9 s on 16 vCPUs (AMD EPYC).", "r²SCAN+rVV10 relaxation of a slab in our DFT code, 3 runs (30 to 90 atoms): 29 to 205 s each on 16 vCPUs (AMD EPYC).", "r²SCAN+rVV10 single point of a slab in our DFT code, 3 runs (30 to 90 atoms): 25 to 229 s each on 16 vCPUs (AMD EPYC)."]}